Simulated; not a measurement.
{"subject": "Diffusion of O as an interstitial, or on a site beside an interstitial N atom, along the (11-22) twin boundary of TaN (WC type)", "series": ["Interstitials diffusing along the (11-22) twin boundary of TaN (WC type), in which the moving element changes", "Diffusion of O as an interstitial, or on a site beside an interstitial N atom, along grain boundaries of TaN (WC type), in which the boundary changes"], "method": "Plane-wave PAW r²SCAN, at a cutoff of 540 eV, with no spin–orbit coupling, zero-point energy, tunnelling or entropy. The periodic cell has 208 sites and one defect, 9.7 Å from its images. Its size is fixed, as are the atoms at its second boundary, 14.3 Å away. The perfect crystal's cell has 128 sites, and meshes that are about as dense. A learned potential proposed the defect's forms and the hops between them, some of several atoms at once, within about 4.5 Å of the boundary. An optimiser of ours then relaxed on r²SCAN's forces the forms that might be lowest, and the forms and saddles of the lowest routes, aiming at 0.03 eV/Å, on 4 k-points and with a Gaussian smearing of 0.25 eV. Those runs had no spin. It passed by those of the host's hops that the potential, corrected by the case's DFT results, put about 0.3 eV or more under their route's top. Hops in which atoms pass from site to site in a ring round the cell were left out. Each relaxed hop was traced from end to end, in steps that move no atom by more than about 1 Å, so a short one may have no points but its ends and its top. No frequencies were calculated. Each energy is a single point on 24 k-points, with a search for lower electronic states, extrapolated from a smearing of 0.15 eV. There the program solves a few k-points and interpolates to the rest, and the search's trials take a coarser mesh. The other methods are such single points on r²SCAN's deciding structures, on 24 k-points, scaled to their own volume of TaN: PBEsol (510 eV, lengths × 0.9954) and RPBE (510 eV, lengths × 1.0098). Lengths, charges and moments are r²SCAN's. A route is a chain of hops that carries O on without end, at least partly along the named direction, and its migration barrier is its highest point over that defect's lowest form. A guest and its vacancy or extra atom travel together, within about half the cell's width, so routes on which they part are left out. Of the host's atoms only N was sent from site to site, so forms and routes with antisites weren't sought, though any that turned up count. They could raise or lower the barrier. Each migration barrier counts from the lowest state in its own cell, so where the boundary binds the mover it can have a higher one than the crystal and still carry more.", "known_errors": "In random cases without a gap, a second search, twice as hard and on another potential, changed the easiest direction's value by 0.03 eV on average (2% of the mean value), and by over 0.1 eV in 4 of 32, and the other direction's by 0.02 eV on average (1% of the mean value), and by over 0.1 eV in 3 of 32. In tests, mostly of metals' grain boundaries, a new search in a cell of about twice the area changed the easiest direction's value by 0.15 eV on average (8% of the mean value), and by over 0.1 eV in 7 of 12, and the other direction's by 0.13 eV on average (6% of the mean value), and by over 0.1 eV in 3 of 11. One ordered boundary or interface at 0 K isn't a real one, which is more disordered and has many routes.", "lab_check": "Too few measurements could be compared to pass or fail our migration barriers in conducting compounds. The mean error of r²SCAN was 1.56 eV for 3 loosely measured activation energies of guests in films of TiN (205% of their size, with all of ours too high). Such measurements disagree widely, and a film may have open gaps between its grains.", "clean_boundary": {"method": "r²SCAN", "crystal": "WC type", "disorientation_deg": 103.69, "energy_J_m2": 2.874, "excess_volume_A": 0.91, "work_of_separation_J_m2": 3.83, "roomiest_hole_radius_A": 2.39, "roomiest_hole_radius_in_the_bulk_A": 1.84, "repeat_in_coincidence_cells": 1, "found_by": "A search of 1,150 trials on interatomic potentials, ranked by the learned PET-MAD, varied the grains' slide, the boundary's number of atoms and its repeat, at the crystal's composition. r²SCAN relaxed the lowest candidates, and this is the lowest of those that ended soundly, or the simplest that ties with it."}, "in_the_perfect_crystal": [{"defect": "O as an interstitial, or on a site beside an interstitial N atom", "searched": {"PET-MAD": {"starts": 83, "forms": 16, "paths": 301}, "r²SCAN": {"forms": 1, "paths": 1}}, "forms": [{"form": "A", "O": {"neighbours_A": {"Ta": [1.86, 1.86, 1.86], "N": [2.35, 2.35, 2.35, 2.35, 2.35, 2.35]}, "next_atom_beyond_those_A": 3.35, "Voronoi_volume_A3": 8.2, "from_the_nearest_N_site_A": 2.23, "Bader_charge_e": -1.19}, "over_the_lowest_form_eV": {"r²SCAN": 0.0}}], "main_hops": [{"hop": 1, "between_forms": ["A", "A"], "atoms_that_move_A": [["O", 2.88]], "O_at_the_top": {"neighbours_A": {"N": [2.04, 2.04, 2.04], "Ta": [2.22, 2.22, 2.22, 2.22, 2.22, 2.22]}, "next_atom_beyond_those_A": 3.32, "Voronoi_volume_A3": 8.0, "Bader_charge_e": -1.31}, "top_over_its_two_ends_eV": {"r²SCAN": [4.25, 4.25]}, "top_over_the_lowest_form_eV": {"r²SCAN": 4.25}}], "lowest_route_in_any_direction": {"hops_in_a_repeat": 1, "repeat_A": 2.88, "highest_hop": 1, "migration_barrier_eV": {"r²SCAN": 4.25, "PBEsol": 3.6, "RPBE": 3.76}}}], "at_the_boundary": [{"defect": "O as an interstitial, or on a site beside an interstitial N atom", "searched": {"PET-MAD": {"starts": 172, "forms": 103, "paths": 431}, "r²SCAN": {"forms": 10, "paths": 14, "further_tops_looked_at": 9}}, "forms": [{"form": "A", "O": {"height_A": 0.21, "neighbours_A": {"Ta": [1.98, 2.01]}, "next_atom_beyond_those_A": 2.49, "Voronoi_volume_A3": 14.6, "from_the_nearest_N_site_A": 2.41, "Bader_charge_e": -1.24, "moment_muB": 0.01}, "over_the_lowest_form_eV": {"r²SCAN": 0.0}}, {"form": "B", "O": {"height_A": 0.46, "neighbours_A": {"Ta": [1.91, 2.03, 2.09]}, "next_atom_beyond_those_A": 2.41, "Voronoi_volume_A3": 13.2, "from_the_nearest_N_site_A": 1.65, "Bader_charge_e": -1.31}, "N_atom_farthest_off_a_site": {"height_A": 0.09, "neighbours_A": {"Ta": [2.05, 2.06, 2.23]}, "next_atom_beyond_those_A": 2.52, "Voronoi_volume_A3": 13.3, "from_the_nearest_N_site_A": 2.39}, "O_to_that_A": 2.95, "host_atoms_well_off_their_sites": 1, "over_the_lowest_form_eV": {"r²SCAN": 1.83}}, {"form": "C", "O": {"height_A": 0.04, "neighbours_A": {"Ta": [1.97, 2.11, 2.17], "N": [2.46, 2.55]}, "next_atom_beyond_those_A": 2.97, "Voronoi_volume_A3": 14.6, "from_the_nearest_N_site_A": 2.35, "Bader_charge_e": -1.28, "moment_muB": -0.0}, "N_atom_farthest_off_a_site": {"height_A": 0.07, "neighbours_A": {"Ta": [2.05, 2.07, 2.22]}, "next_atom_beyond_those_A": 2.52, "Voronoi_volume_A3": 14.0, "from_the_nearest_N_site_A": 2.39}, "O_to_that_A": 4.28, "host_atoms_well_off_their_sites": 1, "over_the_lowest_form_eV": {"r²SCAN": 1.91}}, {"form": "D", "O": {"height_A": 0.24, "neighbours_A": {"Ta": [1.94, 2.05, 2.25], "N": [2.45]}, "next_atom_beyond_those_A": 2.65, "Voronoi_volume_A3": 13.6, "from_the_nearest_N_site_A": 2.39, "Bader_charge_e": -1.24, "moment_muB": 0.0}, "N_atom_farthest_off_a_site": {"height_A": 0.18, "neighbours_A": {"Ta": [1.96, 2.21, 2.28]}, "next_atom_beyond_those_A": 2.51, "Voronoi_volume_A3": 13.1, "from_the_nearest_N_site_A": 2.39}, "O_to_that_A": 2.72, "host_atoms_well_off_their_sites": 1, "over_the_lowest_form_eV": {"r²SCAN": 2.17}}, {"form": "E", "O": {"height_A": 0.26, "neighbours_A": {"Ta": [1.92, 2.09, 2.12]}, "next_atom_beyond_those_A": 2.46, "Voronoi_volume_A3": 13.5, "from_the_nearest_N_site_A": 2.37, "Bader_charge_e": -1.27, "moment_muB": 0.01}, "N_atom_farthest_off_a_site": {"height_A": 0.19, "neighbours_A": {"Ta": [2.0, 2.08, 2.09]}, "next_atom_beyond_those_A": 2.5, "Voronoi_volume_A3": 12.8, "from_the_nearest_N_site_A": 2.37}, "O_to_that_A": 2.68, "host_atoms_well_off_their_sites": 1, "over_the_lowest_form_eV": {"r²SCAN": 2.21}}], "main_hops": [{"hop": 1, "between_forms": ["A", "A"], "atoms_that_move_A": [["O", 2.11]], "O_at_the_top": {"height_A": 0.07, "neighbours_A": {"Ta": [2.05, 2.16]}, "next_atom_beyond_those_A": 2.42, "Voronoi_volume_A3": 14.3, "Bader_charge_e": -1.28, "moment_muB": 0.01}, "top_over_its_two_ends_eV": {"r²SCAN": [0.49, 0.49]}, "top_over_the_lowest_form_eV": {"r²SCAN": 0.49}}, {"hop": 2, "between_forms": ["A", "one that isn't listed"], "atoms_that_move_A": [["N", 2.4], ["O", 1.44]], "O_at_the_top": {"height_A": 0.22, "neighbours_A": {"Ta": [2.07, 2.09, 2.26], "N": [2.38]}, "next_atom_beyond_those_A": 2.6, "Voronoi_volume_A3": 13.3, "Bader_charge_e": -1.28, "moment_muB": 0.01}, "top_over_the_lowest_form_eV": {"r²SCAN": 2.42}}, {"hop": 3, "between_forms": ["E", "B"], "atoms_that_move_A": [["O", 1.36]], "O_at_the_top": {"height_A": 0.29, "neighbours_A": {"Ta": [1.85, 2.02]}, "next_atom_beyond_those_A": 2.5, "Voronoi_volume_A3": 14.3, "Bader_charge_e": -1.25}, "top_over_its_two_ends_eV": {"r²SCAN": [0.24, 0.61]}, "top_over_the_lowest_form_eV": {"r²SCAN": 2.44}}, {"hop": 4, "between_forms": ["D", "C"], "atoms_that_move_A": [["N", 2.37]], "N_at_the_top": {"height_A": 0.02, "neighbours_A": {"Ta": [2.06, 2.08]}, "next_atom_beyond_those_A": 2.29, "Voronoi_volume_A3": 13.2, "Bader_charge_e": -1.47}, "top_over_its_two_ends_eV": {"r²SCAN": [0.37, 0.63]}, "top_over_the_lowest_form_eV": {"r²SCAN": 2.54}}], "lowest_route_along_[1-100]": {"hops_in_a_repeat": 9, "repeat_A": {"[1-100]": 5.09, "[11-2-3]": 0.0}, "highest_hop": 4, "migration_barrier_eV": {"r²SCAN": 2.54, "PBEsol": 2.44, "RPBE": 2.32}}, "lowest_route_along_[11-2-3]": {"hops_in_a_repeat": 2, "repeat_A": {"[1-100]": 0.0, "[11-2-3]": 4.12}, "highest_hop": 1, "migration_barrier_eV": {"r²SCAN": 0.49, "PBEsol": 0.4, "RPBE": 0.48}}}], "result": {"in the perfect crystal": {"migration_barrier_eV": {"r²SCAN": 4.25, "PBEsol": 3.6, "RPBE": 3.76}}, "along [1-100]": {"migration_barrier_eV": {"r²SCAN": 2.54, "PBEsol": 2.44, "RPBE": 2.32}}, "along [11-2-3]": {"migration_barrier_eV": {"r²SCAN": 0.49, "PBEsol": 0.4, "RPBE": 0.48}}, "segregation_energy_eV_negative_if_bound": {"r²SCAN": -3.87, "PBEsol": -3.89, "RPBE": -3.63}, "easiest_top_over_the_lowest_state_in_the_perfect_crystal_eV": {"r²SCAN": -3.38, "PBEsol": -3.49, "RPBE": -3.15}, "easiest_direction_less_the_perfect_crystal_eV": {"r²SCAN": -3.77, "PBEsol": -3.2, "RPBE": -3.29}, "agreement": "The methods agree on the sign. In r²SCAN, PBEsol and RPBE the migration barrier is lower along the boundary. They span 0.57 eV, or 15% of the largest.", "with_the_segregation_energy_counted": {"about": "That difference plus the segregation energy is the change in the activation energy of the flux that this defect carries, while it's dilute and in equilibrium with the perfect crystal. A strongly bound one soon fills its sites, and then gains less. Another defect may carry more.", "easiest_direction_less_the_perfect_crystal_eV": {"r²SCAN": -7.64, "PBEsol": -7.09, "RPBE": -6.92}, "agreement": "The methods agree on the sign. In r²SCAN, PBEsol and RPBE that flux has a lower activation energy along the boundary. They span 0.72 eV, or 9% of the largest."}, "log10_rates": {"about": "The common logarithm of (kT/h) exp(−E/kT), per second, with that migration barrier as E. The prefactor is assumed, and entropies and correlation are left out, so it may be off by a few powers of ten. It's for a defect that is already there.", "at_100_C": {"easiest direction": {"r²SCAN": 6.3, "PBEsol": 7.5, "RPBE": 6.4, "spread": 1.2}, "perfect crystal": {"r²SCAN": -44.5, "PBEsol": -35.7, "RPBE": -37.9, "spread": 8.8}}, "at_400_C": {"easiest direction": {"r²SCAN": 9.5, "PBEsol": 10.2, "RPBE": 9.6, "spread": 0.7}, "perfect crystal": {"r²SCAN": -18.7, "PBEsol": -13.8, "RPBE": -15.0, "spread": 4.9}}}}, "structures": {"of": "O as an interstitial, or on a site beside an interstitial N atom, at the boundary, relaxed in r²SCAN", "cell_A": [[5.0862, 8.2328, 0.0], [-5.0862, 8.2328, 0.0], [0.0, 0.0, 28.5734]], "boundary_at_z_A": 14.29, "symbols": "Ta Ta Ta Ta Ta Ta Ta Ta Ta Ta Ta Ta Ta Ta Ta Ta N N N N N N N N Ta Ta Ta Ta Ta Ta Ta Ta Ta Ta Ta Ta Ta Ta Ta Ta Ta Ta Ta Ta Ta Ta Ta Ta Ta Ta Ta Ta Ta Ta Ta Ta Ta Ta Ta Ta Ta Ta Ta Ta Ta Ta Ta Ta Ta Ta Ta Ta Ta Ta Ta Ta Ta Ta Ta Ta Ta Ta Ta Ta Ta Ta Ta Ta Ta Ta Ta Ta Ta Ta Ta Ta Ta Ta Ta Ta Ta Ta Ta Ta Ta Ta Ta Ta Ta Ta Ta Ta N N N N N N N N N N N N N N N N N N N N N N N N N N N N N N N N N N N N N N N N N N N N N N N N N N N N N N N N N N N N N N N N N N N N N N N N N N N N N N N N N N N N N N N N N N N N N N N N O", "lowest_form_A": [[1.9, 0.88, 0.98], [4.6, 1.99, 1.97], [0.49, 4.05, 26.61], [3.19, 2.94, 27.6], [1.9, 5.0, 0.98], [4.6, 6.11, 1.97], [0.49, 8.16, 26.61], [3.19, 7.05, 27.6], [1.9, 9.11, 0.98], [4.6, 10.22, 1.97], [0.49, 12.28, 26.61], [3.19, 11.17, 27.6], [1.9, 13.23, 0.98], [4.6, 14.34, 1.97], [0.49, 16.4, 26.61], [3.19, 15.29, 27.6], [2.83, 2.82, 1.04], [2.25, 0.76, 27.53], [2.83, 6.94, 1.04], [2.25, 4.88, 27.53], [2.83, 11.05, 1.04], [2.25, 8.99, 27.53], [2.83, 15.17, 1.04], [2.25, 13.11, 27.53], [2.02, 2.99, 3.02], [4.58, 4.07, 4.05], [2.03, 0.99, 5.08], [4.57, 2.05, 6.11], [2.02, 3.1, 7.14], [4.56, 0.03, 8.16], [2.02, 1.08, 9.19], [4.57, 2.13, 10.21], [2.01, 3.19, 11.26], [4.55, 0.11, 12.26], [1.84, 1.18, 13.32], [3.17, 3.27, 15.27], [0.53, 2.12, 16.26], [3.09, 1.11, 17.32], [0.52, 0.04, 18.35], [3.06, 3.12, 19.38], [0.52, 2.07, 20.41], [3.06, 1.02, 21.44], [0.52, 4.09, 22.47], [3.05, 3.04, 23.49], [0.51, 2.0, 24.53], [3.06, 0.93, 25.55], [2.02, 7.11, 3.02], [4.58, 8.18, 4.05], [2.03, 5.11, 5.08], [4.57, 6.16, 6.11], [2.02, 7.21, 7.14], [4.56, 4.15, 8.16], [2.02, 5.2, 9.2], [4.56, 6.23, 10.23], [2.0, 7.32, 11.26], [4.58, 4.2, 12.32], [1.89, 5.29, 13.31], [3.2, 7.37, 15.26], [0.51, 6.22, 16.3], [3.08, 5.24, 17.32], [0.52, 4.15, 18.35], [3.07, 7.23, 19.39], [0.52, 6.18, 20.41], [3.06, 5.14, 21.44], [0.52, 8.21, 22.47], [3.05, 7.16, 23.49], [0.51, 6.12, 24.53], [3.06, 5.05, 25.55], [2.02, 11.22, 3.02], [4.58, 12.3, 4.05], [2.03, 9.23, 5.08], [4.57, 10.28, 6.11], [2.02, 11.33, 7.14], [4.56, 8.26, 8.17], [2.02, 9.31, 9.19], [4.57, 10.35, 10.23], [2.02, 11.44, 11.24], [4.57, 8.3, 12.32], [1.83, 9.49, 13.33], [3.21, 11.46, 15.27], [0.53, 10.3, 16.25], [3.09, 9.35, 17.33], [0.53, 8.27, 18.37], [3.06, 11.35, 19.38], [0.52, 10.3, 20.41], [3.06, 9.26, 21.44], [0.52, 12.33, 22.46], [3.05, 11.28, 23.49], [0.51, 10.24, 24.53], [3.06, 9.16, 25.55], [2.02, 15.34, 3.02], [4.58, 16.42, 4.05], [2.03, 13.34, 5.08], [4.57, 14.4, 6.11], [2.02, 15.44, 7.14], [4.57, 12.38, 8.17], [2.02, 13.43, 9.19], [4.56, 14.47, 10.23], [2.0, 15.54, 11.25], [4.58, 12.44, 12.32], [1.89, 13.53, 13.31], [3.24, 15.57, 15.26], [0.5, 14.47, 16.26], [3.07, 13.47, 17.32], [0.52, 12.39, 18.33], [3.06, 15.46, 19.39], [0.52, 14.42, 20.41], [3.06, 13.37, 21.44], [0.52, 16.44, 22.47], [3.05, 15.39, 23.49], [0.51, 14.35, 24.53], [3.06, 13.28, 25.55], [0.36, 3.99, 2.12], [2.88, 0.92, 3.0], [0.32, 2.0, 4.05], [2.87, 3.05, 5.08], [0.33, 4.1, 6.11], [2.87, 1.04, 7.14], [0.33, 2.09, 8.17], [2.86, 3.14, 9.19], [0.31, 0.06, 10.23], [2.86, 1.14, 11.28], [0.34, 2.19, 12.16], [2.82, 3.34, 13.25], [2.3, 1.28, 15.32], [4.74, 0.07, 16.49], [2.22, 3.18, 17.3], [4.78, 2.11, 18.34], [2.22, 1.06, 19.38], [4.76, 0.01, 20.42], [2.22, 3.08, 21.44], [4.76, 2.03, 22.47], [2.21, 0.98, 23.49], [4.77, 4.06, 24.53], [2.21, 2.98, 25.57], [4.73, 1.93, 26.46], [0.36, 8.1, 2.12], [2.88, 5.04, 3.0], [0.32, 6.12, 4.05], [2.87, 7.16, 5.08], [0.33, 8.22, 6.11], [2.87, 5.15, 7.14], [0.33, 6.2, 8.17], [2.86, 7.26, 9.2], [0.31, 4.18, 10.24], [2.86, 5.26, 11.28], [0.34, 6.33, 12.18], [2.79, 7.49, 13.26], [2.26, 5.42, 15.33], [4.74, 4.24, 16.4], [2.22, 7.3, 17.31], [4.78, 6.22, 18.34], [2.22, 5.18, 19.39], [4.76, 4.13, 20.4], [2.22, 7.2, 21.44], [4.76, 6.15, 22.46], [2.21, 5.1, 23.49], [4.77, 8.17, 24.53], [2.21, 7.1, 25.57], [4.73, 6.04, 26.46], [0.36, 12.22, 2.12], [2.88, 9.16, 3.0], [0.32, 10.24, 4.05], [2.87, 11.28, 5.08], [0.33, 12.34, 6.11], [2.87, 9.27, 7.14], [0.33, 10.32, 8.16], [2.87, 11.37, 9.19], [0.31, 8.31, 10.21], [2.86, 9.38, 11.29], [0.35, 10.45, 12.13], [2.82, 11.58, 13.24], [2.33, 9.51, 15.36], [4.75, 8.35, 16.42], [2.22, 11.41, 17.29], [4.78, 10.34, 18.35], [2.22, 9.3, 19.39], [4.76, 8.24, 20.41], [2.22, 11.31, 21.44], [4.76, 10.26, 22.47], [2.21, 9.21, 23.49], [4.77, 12.29, 24.53], [2.21, 11.21, 25.57], [4.73, 10.16, 26.46], [0.36, 16.34, 2.12], [2.88, 13.28, 3.0], [0.32, 14.35, 4.05], [2.87, 15.4, 5.08], [0.33, 16.45, 6.11], [2.87, 13.39, 7.14], [0.32, 14.44, 8.17], [2.86, 15.49, 9.19], [0.31, 12.42, 10.22], [2.87, 13.5, 11.28], [0.34, 14.54, 12.16], [2.78, 15.72, 13.25], [2.26, 13.66, 15.32], [4.74, 12.47, 16.42], [2.23, 15.53, 17.29], [4.77, 14.45, 18.36], [2.22, 13.41, 19.38], [4.76, 12.36, 20.41], [2.21, 15.43, 21.44], [4.76, 14.38, 22.47], [2.21, 13.33, 23.49], [4.76, 16.4, 24.53], [2.21, 15.33, 25.57], [4.73, 14.28, 26.46], [5.21, 0.51, 14.08]], "top_of_the_easiest_route_A": [[1.9, 0.88, 0.98], [4.6, 1.99, 1.97], [0.49, 4.05, 26.61], [3.19, 2.94, 27.6], [1.9, 5.0, 0.98], [4.6, 6.11, 1.97], [0.49, 8.16, 26.61], [3.19, 7.05, 27.6], [1.9, 9.11, 0.98], [4.6, 10.22, 1.97], [0.49, 12.28, 26.61], [3.19, 11.17, 27.6], [1.9, 13.23, 0.98], [4.6, 14.34, 1.97], [0.49, 16.4, 26.61], [3.19, 15.29, 27.6], [2.83, 2.82, 1.04], [2.25, 0.76, 27.53], [2.83, 6.94, 1.04], [2.25, 4.88, 27.53], [2.83, 11.05, 1.04], [2.25, 8.99, 27.53], [2.83, 15.17, 1.04], [2.25, 13.11, 27.53], [2.02, 3.0, 3.03], [4.58, 4.08, 4.05], [2.03, 1.01, 5.09], [4.57, 2.06, 6.11], [2.02, 3.12, 7.14], [4.56, 0.05, 8.17], [2.02, 1.1, 9.2], [4.56, 2.16, 10.2], [2.0, 3.23, 11.26], [4.56, 0.16, 12.33], [1.85, 1.22, 13.32], [3.21, 3.21, 15.24], [0.55, 2.08, 16.26], [3.08, 1.08, 17.32], [0.52, 0.01, 18.35], [3.07, 3.09, 19.38], [0.53, 2.04, 20.41], [3.07, 1.0, 21.44], [0.52, 4.08, 22.46], [3.06, 3.03, 23.49], [0.51, 2.0, 24.52], [3.06, 0.92, 25.55], [2.02, 7.12, 3.03], [4.58, 8.2, 4.05], [2.03, 5.12, 5.09], [4.57, 6.18, 6.11], [2.02, 7.23, 7.14], [4.56, 4.17, 8.16], [2.02, 5.23, 9.2], [4.56, 6.27, 10.23], [2.0, 7.36, 11.28], [4.56, 4.26, 12.29], [1.88, 5.32, 13.32], [3.19, 7.34, 15.26], [0.51, 6.2, 16.26], [3.08, 5.2, 17.3], [0.53, 4.13, 18.34], [3.07, 7.2, 19.38], [0.53, 6.16, 20.41], [3.07, 5.12, 21.43], [0.52, 8.19, 22.47], [3.06, 7.15, 23.49], [0.51, 6.11, 24.52], [3.06, 5.04, 25.55], [2.02, 11.23, 3.03], [4.58, 12.31, 4.05], [2.03, 9.24, 5.09], [4.57, 10.3, 6.11], [2.02, 11.35, 7.14], [4.56, 8.28, 8.17], [2.02, 9.34, 9.2], [4.56, 10.38, 10.24], [2.0, 11.46, 11.24], [4.58, 8.34, 12.32], [1.78, 9.53, 13.37], [3.25, 11.44, 15.27], [0.54, 10.24, 16.25], [3.09, 9.32, 17.34], [0.53, 8.24, 18.36], [3.07, 11.32, 19.38], [0.53, 10.28, 20.41], [3.07, 9.24, 21.44], [0.52, 12.31, 22.46], [3.06, 11.26, 23.49], [0.51, 10.23, 24.52], [3.06, 9.16, 25.55], [2.02, 15.35, 3.03], [4.58, 16.43, 4.05], [2.03, 13.36, 5.09], [4.57, 14.41, 6.11], [2.02, 15.46, 7.14], [4.56, 12.4, 8.17], [2.02, 13.46, 9.2], [4.56, 14.5, 10.25], [2.02, 15.58, 11.27], [4.57, 12.46, 12.33], [1.9, 13.54, 13.31], [3.18, 15.54, 15.28], [0.51, 14.42, 16.26], [3.08, 13.43, 17.32], [0.52, 12.35, 18.33], [3.06, 15.44, 19.39], [0.52, 14.39, 20.4], [3.07, 13.35, 21.44], [0.52, 16.42, 22.46], [3.06, 15.38, 23.49], [0.51, 14.34, 24.52], [3.06, 13.27, 25.55], [0.36, 3.99, 2.12], [2.88, 0.93, 3.0], [0.32, 2.01, 4.05], [2.87, 3.06, 5.09], [0.33, 4.12, 6.11], [2.87, 1.06, 7.14], [0.32, 2.11, 8.17], [2.86, 3.17, 9.19], [0.31, 0.1, 10.24], [2.86, 1.18, 11.29], [0.33, 2.23, 12.16], [2.82, 3.39, 13.23], [2.29, 1.24, 15.33], [4.74, 0.03, 16.46], [2.23, 3.15, 17.29], [4.78, 2.07, 18.34], [2.22, 1.04, 19.38], [4.76, -0.01, 20.41], [2.22, 3.06, 21.44], [4.76, 2.02, 22.46], [2.21, 0.97, 23.49], [4.77, 4.05, 24.53], [2.21, 2.97, 25.57], [4.73, 1.92, 26.45], [0.36, 8.11, 2.12], [2.88, 5.05, 3.0], [0.32, 6.13, 4.05], [2.87, 7.18, 5.09], [0.33, 8.24, 6.11], [2.87, 5.18, 7.14], [0.32, 6.23, 8.18], [2.86, 7.29, 9.21], [0.3, 4.22, 10.24], [2.85, 5.31, 11.28], [0.33, 6.37, 12.18], [2.8, 7.56, 13.26], [2.27, 5.36, 15.33], [4.75, 4.16, 16.39], [2.23, 7.27, 17.3], [4.78, 6.18, 18.34], [2.23, 5.15, 19.38], [4.76, 4.1, 20.4], [2.22, 7.18, 21.44], [4.76, 6.13, 22.46], [2.21, 5.08, 23.49], [4.77, 8.16, 24.53], [2.21, 7.09, 25.57], [4.73, 6.04, 26.45], [0.36, 12.22, 2.12], [2.88, 9.16, 3.0], [0.32, 10.25, 4.05], [2.87, 11.3, 5.09], [0.33, 12.35, 6.11], [2.87, 9.29, 7.14], [0.32, 10.34, 8.16], [2.86, 11.4, 9.2], [0.3, 8.33, 10.25], [2.85, 9.42, 11.3], [0.34, 10.51, 12.09], [2.79, 11.59, 13.25], [2.37, 9.47, 15.35], [4.76, 8.31, 16.41], [2.24, 11.38, 17.28], [4.79, 10.31, 18.35], [2.23, 9.27, 19.39], [4.76, 8.22, 20.41], [2.22, 11.29, 21.44], [4.76, 10.25, 22.46], [2.21, 9.2, 23.49], [4.77, 12.28, 24.53], [2.21, 11.21, 25.57], [4.73, 10.16, 26.45], [0.36, 16.34, 2.12], [2.88, 13.28, 3.0], [0.32, 14.36, 4.05], [2.87, 15.41, 5.09], [0.33, 16.47, 6.11], [2.87, 13.41, 7.14], [0.32, 14.46, 8.17], [2.86, 15.52, 9.2], [0.3, 12.46, 10.22], [2.86, 13.53, 11.28], [0.35, 14.59, 12.16], [2.81, 15.77, 13.28], [2.26, 13.62, 15.34], [4.76, 12.44, 16.42], [2.22, 15.49, 17.31], [4.77, 14.42, 18.36], [2.22, 13.38, 19.38], [4.76, 12.34, 20.41], [2.22, 15.41, 21.44], [4.76, 14.36, 22.47], [2.21, 13.32, 23.49], [4.77, 16.4, 24.53], [2.21, 15.32, 25.57], [4.73, 14.27, 26.46], [4.96, 1.55, 14.36]]}, "run_times": ["search for forms and paths on the learned potential PET-MAD (209 atoms): 9,680 s on 16 vCPUs (Intel Xeon).", "r²SCAN relaxations of forms, paths and saddles in the DFT code, 35 runs (209 atoms): 350 to 7,240 s each on 16 vCPUs (AMD EPYC, AMD EPYC 9755, Intel Xeon, Intel Xeon 6975P-C).", "search for forms and paths on the learned potential PET-MAD, 13 runs (129 to 209 atoms): 3 to 3,038 s each on 8 vCPUs (AMD EPYC, Intel Xeon).", "r²SCAN single point, with a search for lower electronic states, in the DFT code, 11 runs (129 to 209 atoms): 39 to 462 s each on one H100.", "PBEsol stresses of the perfect crystal, for its lattice, in the DFT code (2 atoms): 7 s on 16 vCPUs (AMD EPYC).", "PBEsol single point, with a search for lower electronic states, in the DFT code, 5 runs (129 to 209 atoms): 30 to 54 s each on one H100.", "RPBE stresses of the perfect crystal, for its lattice, in the DFT code (2 atoms): 10 s on 16 vCPUs (AMD EPYC).", "RPBE single point, with a search for lower electronic states, in the DFT code, 5 runs (129 to 209 atoms): 24 to 51 s each on one H100.", "r²SCAN single point, with a search for lower electronic states, in the DFT code, 2 runs (128 to 208 atoms): 2,145 to 14,650 s each on 16 vCPUs (Intel Xeon).", "PBEsol single point, with a search for lower electronic states, in the DFT code, 2 runs (128 to 208 atoms): 1,284 to 1,589 s each on 16 vCPUs (AMD EPYC, Intel Xeon).", "RPBE single point, with a search for lower electronic states, in the DFT code, 2 runs (128 to 208 atoms): 1,427 to 1,700 s each on 16 vCPUs (AMD EPYC, Intel Xeon).", "r²SCAN relaxations of forms, paths and saddles in the DFT code, 2 runs (129 atoms): 661 to 1,578 s each on 8 vCPUs (AMD EPYC, Intel Xeon)."]}